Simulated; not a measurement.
{"reaction": "MoI4 + Si2H6 → Mo(SiH3)I3 + SiH3I", "what": "Silylation in the gas: I on Mo changes places with SiH3 on the Si of Si2H6.", "about": "One reaction of two uncharged molecules in the gas. The first is a precursor for atomic layer or chemical vapour deposition, a fragment of one or the product of its earlier exchanges, and the other a co-reactant, etchant, by-product or radical that it may meet. Such reactions run where doses overlap, and are only analogues of those on a surface. The reaction was listed by rule, so the same pair may react faster in another way, and its molecules may never have been made. Each is taken as a monomer, though some, such as BH3 and many of Al's, dimerise. Formulas show which atoms are joined, and no multiple bonds.", "method": {"program": "PySCF 2.15.1, in Gaussian basis sets with density fitting. Elements beyond Kr have scalar-relativistic core potentials, and lighter ones no relativity.", "search": "The learned potential OrbMol-v2 searched each molecule's shapes, conformers and spins. It sought the path from random guesses with the bonds half made, and by drawing the free molecules together, and followed each saddle down on both sides. Isomers of one complex are taken to interconvert freely.", "structures": "The lowest few forms of each molecule and the lowest path's saddles were relaxed in ωB97X-D3(BJ), in def2-TZVP with def2-SVP on C and H. So were that path's intermediates, and the reactants' complex and the deepest one where the potential binds them by over 34 kJ/mol, in one whole spin. That functional also gave the harmonic vibrations (by finite differences), the dipoles, the Mayer bond orders and the Hirshfeld charges, whose free atoms are spherical, spin-restricted Hartree–Fock ones. A structure that is marked as repeated is ωB97X-V's instead, as are its vibrations.", "energies": "Single points on those structures in def2-TZVPD, with no counterpoise correction. ωB97M-V is the main method, and each molecule has the spin that is lowest in it. Open shells are unrestricted, and so is a singlet saddle, pair's complex or molecule with a partly filled d shell, where ωB97X-D3(BJ) finds that lower. Those states were tested for stability only in that functional, from which the others start. The d⁰ molecules of Cr, Ru and Os were tested too, unless a doubt says otherwise, but are taken as open shells only where all four functionals prefer that by 8 kJ/mol or more, since exact exchange favours it. Other singlet molecules are restricted and untested. r²SCAN has no exact exchange, and usually puts barriers too low. Spin–orbit coupling is left out, but for the levels of free O, OH and halogen atoms, which are from separate first-order PBE0 runs in our DFT code.", "CCSD(T)": "On restricted Hartree–Fock orbitals with a frozen core, in def2-TZVPP, plus MP2's change on going to def2-QZVPP. It isn't extrapolated to a complete basis. Transition metals' outer s and p shells, and the d shells of Ga to Br and In to I, are correlated in these valence bases with no counterpoise correction, which overbinds their saddles and complexes (by up to 26 kJ/mol, or 39%, in a few tests in MP2).", "thermal_terms": "Ideal gases at 1 bar, of rigid rotors with unscaled harmonic vibrations, each in one conformer. The entropy of modes under about 100 cm⁻¹ is damped by Grimme's formula. All the methods share these terms."}, "known_errors": ["Against measurements on small molecules, ωB97M-V missed three of our five marks. Its reaction enthalpies are off by 7 kJ/mol on average (8%) in 27 cases with no transition metal, which passed, and by 20 (24%) in 14 with one, which missed. Its 16 rates of abstraction are off threefold on average, which passed. Its 12 other rates are off twentyfold, and their changes between like cases by 106%, which missed. The worst are its only two of transition metals: Ti(NMe2)4 with NH3 is ten million times too slow, for no known reason, and Fe(CO)4 with H2, which changes spin, 20,000 times too fast. Its 20 activation energies are off by 7 kJ/mol (42%), which missed. In that order CCSD(T), which lacks that Ti case, is off by 6%, 16%, elevenfold, eightfold and 21%. Four more cases have no calculated rate. Nearly all the rates are of silanes and germanes, and none is of Mo, W, Ru, Rh or Ir, nor of an exchange between centres, a silylation, an addition to an oxo or a transfer of O.", "In 47 random cases with a rate, most of them small, a separate search from other random starts gave one over ten times higher in 1 (2%), by 300,000 times, and over ten times lower in 2.", "DFT refines only the potential's lowest saddle for a stage, unless that fails. "], "molecules": {"MoI4": {"spin": "triplet", "other_spins_over_it_kJ_mol": {"singlet, as one determinant that mixes spins (⟨S²⟩ is 1.01 in ωB97M-V), so the pure spin's gap can be twice this": {"ωB97M-V": 33.4, "PW6B95-D3(BJ)": 30.6, "PBE0-D3(BJ)": 33.5, "r²SCAN-D4": 39.8}}, "reacting_bonds": ["Mo–I 2.53 Å, order 1.28"], "charges_e": ["Mo +0.34"], "dipole_D": 0.0, "symmetry_number": 12}, "Si2H6": {"spin": "singlet", "reacting_bonds": ["Si–Si 2.33 Å, order 0.95"], "charges_e": ["Si +0.20"], "dipole_D": 0.0, "symmetry_number": 6}, "Mo(SiH3)I3": {"spin": "triplet", "other_spins_over_it_kJ_mol": {"singlet, as one determinant that mixes spins (⟨S²⟩ is 1.01 in ωB97M-V), so the pure spin's gap can be twice this": {"ωB97M-V": 38.0, "PW6B95-D3(BJ)": 31.9, "PBE0-D3(BJ)": 34.5, "r²SCAN-D4": 37.0}}, "reacting_bonds": ["Mo–Si 2.46 Å, order 1.02"], "charges_e": ["Mo +0.30"], "dipole_D": 0.75, "symmetry_number": 3}, "SiH3I": {"spin": "singlet", "reacting_bonds": ["Si–I 2.42 Å, order 1.14"], "charges_e": ["Si +0.28"], "dipole_D": 1.18, "symmetry_number": 3}}, "reaction_enthalpy_at_298_K_kJ_mol": {"ωB97M-V": 12.3, "PW6B95-D3(BJ)": 29.8, "PBE0-D3(BJ)": 27.9, "r²SCAN-D4": 35.3, "CCSD(T)": 23.1, "range": "23.0 kJ/mol, 90% of their mean size", "signs": "agree"}, "of_which_zero_point_kJ_mol": 2.3, "reaction_entropy_at_298_K_J_mol_K": 16.4, "ωB97M-V_reaction_free_energy_at_1_bar_kJ_mol": {"100 °C": 6.1, "200 °C": 4.2, "300 °C": 2.4, "400 °C": 0.5}, "paths": [{"whole_spin": "triplet", "tries": 216, "path": "The lowest found, which DFT didn't confirm whole, so it has no rate. A lower one may exist.", "stages": [{"repeated": "So it was repeated in ωB97X-V, which gave any structure and vibrations here.", "no_saddle_in_DFT": "The potential has one between the reactants' complex and the products' complex. DFT converged one from it, but its descents didn't reach those minima.", "electronic_energy_of_the_potentials_saddle_over_the_free_reactants_kJ_mol": {"ωB97M-V": 81.7, "PW6B95-D3(BJ)": 61.6, "PBE0-D3(BJ)": 69.2, "r²SCAN-D4": 91.7, "range": "30.1 kJ/mol, 40% of their mean size", "signs": "agree"}}], "lowest_complexes_found": [{"what": "the products' complex", "enthalpy_over_the_free_reactants_at_298_K_kJ_mol": {"ωB97M-V": -11.4, "PW6B95-D3(BJ)": 0.9, "PBE0-D3(BJ)": 0.4, "r²SCAN-D4": 25.3, "range": "36.7 kJ/mol, 386% of their mean size", "signs": "differ"}, "entropy_at_298_K_J_mol_K": -135.6, "parting": ["Mo–I 2.98 Å, order 0.35", "Si–Si 6.19 Å, order 0.00"], "forming": ["Mo–Si 2.48 Å, order 0.94", "Si–I 2.45 Å, order 1.04"], "charge_on_the_first_reactants_atoms_e": 0.08, "spin_on_them": 1.95}, {"what": "the reactants' complex", "enthalpy_over_the_free_reactants_at_298_K_kJ_mol": {"ωB97M-V": -10.6, "PW6B95-D3(BJ)": -17.0, "PBE0-D3(BJ)": -13.3, "r²SCAN-D4": -3.9, "range": "13.1 kJ/mol, 117% of their mean size", "signs": "agree"}, "entropy_at_298_K_J_mol_K": -125.7, "parting": ["Mo–I 2.53 Å, order 1.26", "Si–Si 2.33 Å, order 0.94"], "forming": ["Mo–Si 4.42 Å, order 0.00", "Si–I 3.90 Å, order 0.02"], "charge_on_the_first_reactants_atoms_e": 0.1, "spin_on_them": 1.99}]}], "run_times": ["search over shapes, conformers and spins, with the learned potential OrbMol-v2, 4 runs (5 to 8 atoms): 13 to 22 s each on 4 vCPUs (AMD EPYC, Intel Xeon).", "ωB97X-D3(BJ) relaxations and vibrations, and single points in four functionals, in PySCF, 2 runs (5 to 8 atoms): 6,103 to 7,653 s each on 16 vCPUs (AMD EPYC).", "ωB97X-D3(BJ) relaxations and vibrations, and single points in four functionals, in PySCF, 2 runs (5 to 8 atoms): 50 to 60 s each on 4 vCPUs (AMD EPYC).", "search for a reaction's path, with the learned potential OrbMol-v2, 2 runs (13 atoms): 249 to 472 s each on 16 vCPUs (AMD EPYC).", "ωB97X-D3(BJ) saddle search and vibrations, and single points in four functionals, in PySCF (13 atoms): 9,368 s on 16 vCPUs (AMD EPYC).", "ωB97X-V saddle search and vibrations, and single points in four functionals, in PySCF (13 atoms): 21,076 s on 32 vCPUs (AMD EPYC).", "ωB97X-D3(BJ) relaxation of a complex, its vibrations, and single points in four functionals, in PySCF, 2 runs (13 atoms): 3,290 to 3,518 s each on 16 vCPUs (AMD EPYC, Intel Xeon).", "CCSD(T) in a triple-zeta basis, and MP2 in that and a quadruple-zeta one, in PySCF, 2 runs (5 to 8 atoms): 5,067 to 6,085 s each on 32 vCPUs (AMD EPYC).", "CCSD(T) in a triple-zeta basis, and MP2 in that and a quadruple-zeta one, in PySCF, 2 runs (5 to 8 atoms): 39 to 59 s each on 4 vCPUs (AMD EPYC)."]}